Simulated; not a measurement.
{"series": "Ordered monolayers: R–COOH → RCOO* + ½ H₂; bare Au(111); 3.92 molecules per nm²", "what_changes": "the tail", "about": "These values are gathered from the members' own records, and the series may have further members that aren't given here. A pair of members is compared in the methods that have both. The methods disagree on it if two put it in opposite orders, each by more than any stated margin, and it's otherwise too close to tell if one is within that margin. Signs are counted likewise. A percentage is null where the mean size is within the margin. Agreement between methods doesn't show that they're right.", "quantities": [{"quantity": "the energy of the equation, per molecule, in eV", "methods_and_checks": ["Plane-wave PAW DFT in VASP 6.6.1, at 0 K with no vibrations. rev-vdW-DF2 relaxed the structures, and r²SCAN+rVV10, optB88-vdW and BEEF-vdW are single points on those. These calculations missed our marks against measured monolayers, as their changes of work function are off by 69 to 87%, mostly too negative, and their energies are unchecked. A second, harder search of 55 random layers found a packing over 0.1 eV lower for 3 of them, by up to 0.3 eV (16%). It moved their changes of work function, which depend strongly on the packing, by about 0.14 eV (12%) on average, and by up to 1.6 eV."], "members": [{"member": "R = ethyl", "rev-vdW-DF2": 0.13, "r²SCAN+rVV10": 0.05, "optB88-vdW": 0.01, "BEEF-vdW": 0.45}, {"member": "R = butyl", "rev-vdW-DF2": -0.05, "r²SCAN+rVV10": -0.13, "optB88-vdW": -0.23, "BEEF-vdW": 0.35}, {"member": "R = pentafluorophenyl", "rev-vdW-DF2": -0.22, "r²SCAN+rVV10": -0.4, "optB88-vdW": -0.46, "BEEF-vdW": 0.11}, {"member": "R = phenyl", "rev-vdW-DF2": 0.0, "r²SCAN+rVV10": -0.11, "optB88-vdW": -0.17, "BEEF-vdW": 0.35}, {"member": "R = benzyl", "rev-vdW-DF2": -0.19, "r²SCAN+rVV10": -0.34, "optB88-vdW": -0.42, "BEEF-vdW": 0.37}, {"member": "R = octyl", "rev-vdW-DF2": -0.32, "r²SCAN+rVV10": -0.38, "optB88-vdW": -0.65, "BEEF-vdW": -0.01}, {"member": "R = 11-aminoundecyl", "rev-vdW-DF2": -0.7, "r²SCAN+rVV10": -0.83, "optB88-vdW": -1.16, "BEEF-vdW": -0.05}, {"member": "R = 11-hydroxyundecyl", "rev-vdW-DF2": -0.73, "r²SCAN+rVV10": -0.86, "optB88-vdW": -1.18, "BEEF-vdW": -0.07}, {"member": "R = undec-10-enyl", "rev-vdW-DF2": -0.55, "r²SCAN+rVV10": -0.61, "optB88-vdW": -0.97, "BEEF-vdW": -0.21}, {"member": "R = undecyl", "rev-vdW-DF2": -0.55, "r²SCAN+rVV10": -0.67, "optB88-vdW": -0.98, "BEEF-vdW": 0.06}, {"member": "R = 12,12,12-trifluorododecyl", "rev-vdW-DF2": -0.65, "r²SCAN+rVV10": -0.75, "optB88-vdW": -1.15, "BEEF-vdW": -0.31}, {"member": "R = biphenyl-4-yl", "rev-vdW-DF2": -0.3, "r²SCAN+rVV10": -0.42, "optB88-vdW": -0.6, "BEEF-vdW": 0.09}, {"member": "R = dodecyl", "rev-vdW-DF2": -0.65, "r²SCAN+rVV10": -0.77, "optB88-vdW": -1.11, "BEEF-vdW": -0.02}, {"member": "R = octadecyl", "rev-vdW-DF2": -1.18, "r²SCAN+rVV10": -1.32, "optB88-vdW": -1.86, "BEEF-vdW": -0.33}], "agreement": {"margin": 0.1, "all methods": {"on_each_member's_sign": {"agree": 3, "disagree": 4, "too_close_to_tell": 7}, "on_each_pair's_order": {"agree": 59, "disagree": 4, "too_close_to_tell": 28}}, "r²SCAN+rVV10 against rev-vdW-DF2": {"on_each_member's_sign": {"agree": 11, "disagree": 0, "too_close_to_tell": 3}, "on_each_pair's_order": {"agree": 73, "disagree": 0, "too_close_to_tell": 18}, "mean_difference": -0.113, "mean_absolute_difference_as_percent_of_the_mean_size": 25.4, "mean_absolute_difference_in_changes_between_members_as_percent_of_their_mean_size": 9.7}, "optB88-vdW against rev-vdW-DF2": {"on_each_member's_sign": {"agree": 11, "disagree": 0, "too_close_to_tell": 3}, "on_each_pair's_order": {"agree": 75, "disagree": 0, "too_close_to_tell": 16}, "mean_difference": -0.355, "mean_absolute_difference_as_percent_of_the_mean_size": 79.9, "mean_absolute_difference_in_changes_between_members_as_percent_of_their_mean_size": 44.5}, "BEEF-vdW against rev-vdW-DF2": {"on_each_member's_sign": {"agree": 4, "disagree": 2, "too_close_to_tell": 8}, "on_each_pair's_order": {"agree": 61, "disagree": 2, "too_close_to_tell": 28}, "mean_difference": 0.481, "mean_absolute_difference_as_percent_of_the_mean_size": 108.4, "mean_absolute_difference_in_changes_between_members_as_percent_of_their_mean_size": 47.4}}}, {"quantity": "the change of work function, in eV", "methods_and_checks": ["Plane-wave PAW DFT in VASP 6.6.1, at 0 K with no vibrations. rev-vdW-DF2 relaxed the structures, and r²SCAN+rVV10, optB88-vdW and BEEF-vdW are single points on those. These calculations missed our marks against measured monolayers, as their changes of work function are off by 69 to 87%, mostly too negative, and their energies are unchecked. A second, harder search of 55 random layers found a packing over 0.1 eV lower for 3 of them, by up to 0.3 eV (16%). It moved their changes of work function, which depend strongly on the packing, by about 0.14 eV (12%) on average, and by up to 1.6 eV."], "members": [{"member": "R = ethyl", "rev-vdW-DF2": -0.88, "r²SCAN+rVV10": -0.76, "optB88-vdW": -0.82, "BEEF-vdW": -0.63}, {"member": "R = butyl", "rev-vdW-DF2": -0.71, "r²SCAN+rVV10": -0.58, "optB88-vdW": -0.69, "BEEF-vdW": -0.48}, {"member": "R = pentafluorophenyl", "rev-vdW-DF2": 0.87, "r²SCAN+rVV10": 0.97, "optB88-vdW": 0.92, "BEEF-vdW": 1.14}, {"member": "R = phenyl", "rev-vdW-DF2": -1.03, "r²SCAN+rVV10": -0.91, "optB88-vdW": -0.99, "BEEF-vdW": -0.79}, {"member": "R = benzyl", "rev-vdW-DF2": -0.64, "r²SCAN+rVV10": -0.51, "optB88-vdW": -0.6, "BEEF-vdW": -0.4}, {"member": "R = octyl", "rev-vdW-DF2": -0.87, "r²SCAN+rVV10": -0.75, "optB88-vdW": -0.84, "BEEF-vdW": -0.63}, {"member": "R = 11-aminoundecyl", "rev-vdW-DF2": -0.42, "r²SCAN+rVV10": -0.3, "optB88-vdW": -0.35, "BEEF-vdW": -0.18}, {"member": "R = 11-hydroxyundecyl", "rev-vdW-DF2": -0.36, "r²SCAN+rVV10": -0.24, "optB88-vdW": -0.29, "BEEF-vdW": -0.13}, {"member": "R = undec-10-enyl", "rev-vdW-DF2": -0.59, "r²SCAN+rVV10": -0.46, "optB88-vdW": -0.56, "BEEF-vdW": -0.35}, {"member": "R = undecyl", "rev-vdW-DF2": -0.67, "r²SCAN+rVV10": -0.55, "optB88-vdW": -0.6, "BEEF-vdW": -0.44}, {"member": "R = 12,12,12-trifluorododecyl", "rev-vdW-DF2": 0.5, "r²SCAN+rVV10": 0.63, "optB88-vdW": 0.54, "BEEF-vdW": 0.75}, {"member": "R = biphenyl-4-yl", "rev-vdW-DF2": -1.13, "r²SCAN+rVV10": -1.01, "optB88-vdW": -1.09, "BEEF-vdW": -0.89}, {"member": "R = dodecyl", "rev-vdW-DF2": -0.79, "r²SCAN+rVV10": -0.66, "optB88-vdW": -0.72, "BEEF-vdW": -0.55}, {"member": "R = octadecyl", "rev-vdW-DF2": -0.76, "r²SCAN+rVV10": -0.63, "optB88-vdW": -0.7, "BEEF-vdW": -0.52}], "agreement": {"margin": 0.3, "all methods": {"on_each_member's_sign": {"agree": 12, "disagree": 0, "too_close_to_tell": 2}, "on_each_pair's_order": {"agree": 48, "disagree": 0, "too_close_to_tell": 43}}, "r²SCAN+rVV10 against rev-vdW-DF2": {"on_each_member's_sign": {"agree": 12, "disagree": 0, "too_close_to_tell": 2}, "on_each_pair's_order": {"agree": 49, "disagree": 0, "too_close_to_tell": 42}, "mean_difference": 0.123, "mean_absolute_difference_as_percent_of_the_mean_size": 16.8, "mean_absolute_difference_in_changes_between_members_as_percent_of_their_mean_size": 1.4}, "optB88-vdW against rev-vdW-DF2": {"on_each_member's_sign": {"agree": 13, "disagree": 0, "too_close_to_tell": 1}, "on_each_pair's_order": {"agree": 48, "disagree": 0, "too_close_to_tell": 43}, "mean_difference": 0.0493, "mean_absolute_difference_as_percent_of_the_mean_size": 6.8, "mean_absolute_difference_in_changes_between_members_as_percent_of_their_mean_size": 3.5}, "BEEF-vdW against rev-vdW-DF2": {"on_each_member's_sign": {"agree": 12, "disagree": 0, "too_close_to_tell": 2}, "on_each_pair's_order": {"agree": 49, "disagree": 0, "too_close_to_tell": 42}, "mean_difference": 0.241, "mean_absolute_difference_as_percent_of_the_mean_size": 33.1, "mean_absolute_difference_in_changes_between_members_as_percent_of_their_mean_size": 1.8}}}]}